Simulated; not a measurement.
{"reaction": "HF + Si(OH)(OSiH3)3 → H2O + SiF(OSiH3)3", "site": "Si(OH)(OSiH3)3 stands for a lone silanol. The surface is silica.", "what": "Exchange. It breaks H–F and Si–O, and makes H–O and Si–F.", "about": "In area-selective deposition, unwanted growth often starts at a few sites or flaws of the surface that should stay bare. This is one first reaction at such a site, of a precursor, a fragment of one, an inhibitor, a co-reactant or a by-product. The second reactant is a small molecule that stands for one site of a surface, and its other groups only cap the bonds that would go on into the solid. It's free in the gas, so it lacks the solid's stiffness, crowding and neighbouring sites, and a cap that bends round and binds can set a value or a trend. Each molecule is taken as a monomer, though some dimerise, as many of Al's do. The entropies and rates are those of two free molecules, so they don't give a chance of sticking to a surface. The reaction was listed by rule, so the same pair may react faster in another way, and its molecules may never have been made. A complex may be held by a cap, and needn't be the lowest. Formulas show which atoms were joined at the start, and no multiple bonds.", "method": {"program": "PySCF 2.15.1, in Gaussian basis sets with density fitting. Elements beyond Kr have scalar-relativistic core potentials, and lighter ones no relativity.", "search": "The learned potential OrbMol-v2 searched each molecule's shapes, conformers and spins. It sought the path from random guesses with the bonds half made, and by drawing the free molecules together, and followed each saddle down on both sides. Isomers of one complex are taken to interconvert freely.", "structures": "The lowest few forms of each molecule and the lowest path's saddles were relaxed in ωB97X-D3(BJ), in def2-TZVP with def2-SVP on C and H. So were that path's intermediates, and the reactants' complex and the deepest one where the potential binds them by over 34 kJ/mol, in one whole spin. That functional also gave the harmonic vibrations (by finite differences), the dipoles, the Mayer bond orders and the Hirshfeld charges, whose free atoms are spherical, spin-restricted Hartree–Fock ones.", "energies": "Single points on those structures in def2-TZVPD, with no counterpoise correction. ωB97M-V is the main method, and each molecule has the spin that is lowest in it. Open shells are unrestricted, and so is a singlet saddle, pair's complex or molecule with a partly filled d shell, where ωB97X-D3(BJ) finds that lower. Those states were tested for stability only in that functional, from which the others start. The d⁰ molecules of Cr, Ru and Os were tested too, unless a doubt says otherwise, but are taken as open shells only where all four functionals prefer that by 8 kJ/mol or more, since exact exchange favours it. Other singlet molecules are restricted and untested. r²SCAN has no exact exchange, and usually puts barriers too low. Spin–orbit coupling is left out, but for the levels of free O, OH and halogen atoms, which are from separate first-order PBE0 runs in our DFT code.", "CCSD(T)": "On restricted Hartree–Fock orbitals with a frozen core, in def2-TZVPP, plus MP2's change on going to def2-QZVPP. It isn't extrapolated to a complete basis. Transition metals' outer s and p shells, and the d shells of Ga to Br and In to I, are correlated in these valence bases with no counterpoise correction, which overbinds their saddles and complexes (by up to 26 kJ/mol, or 39%, in a few tests in MP2).", "thermal_terms": "Ideal gases at 1 bar, of rigid rotors with unscaled harmonic vibrations, each in one conformer. The entropy of modes under about 100 cm⁻¹ is damped by Grimme's formula. All the methods share these terms.", "rates": "Transition-state theory from the free reactants over each saddle, with Eckart's tunnelling. That is in series with their meeting, as hard spheres 5 Å across, and with the products' parting, by detailed balance with such a meeting (or for a single product, with its falling apart at kT/h). They're forward rates, in the limit of high pressure, with any complex in a steady state. An error of 10 kJ/mol changes one eightfold at 300 °C. The shared entropies' error can be tenfold too, and isn't in the spread."}, "known_errors": ["Against measurements on small molecules, ωB97M-V missed three of our five marks. Its reaction enthalpies are off by 7 kJ/mol on average (8%) in 27 cases with no transition metal, which passed, and by 20 (24%) in 14 with one, which missed. Its 16 rates of abstraction are off threefold on average, which passed. Its 12 other rates are off twentyfold, and their changes between like cases by 106%, which missed. The worst are its only two of transition metals: Ti(NMe2)4 with NH3 is ten million times too slow, for no known reason, and Fe(CO)4 with H2, which changes spin, 20,000 times too fast. Its 20 activation energies are off by 7 kJ/mol (42%), which missed. In that order CCSD(T), which lacks that Ti case, is off by 6%, 16%, elevenfold, eightfold and 21%. Four more cases have no calculated rate. Nearly all the rates are of silanes and germanes, and none is of Mo, W, Ru, Rh or Ir, nor of an exchange between centres, a silylation, an addition to an oxo or a transfer of O.", "In 47 random cases with a rate, most of them small, a separate search from other random starts gave one over ten times higher in 1 (2%), by 300,000 times, and over ten times lower in 2.", "DFT refines only the potential's lowest saddle for a stage, unless that fails. ", "No site's model was checked against a measurement on a surface. So a small difference between two sites may be chance."], "molecules": {"HF": {"spin": "singlet", "reacting_bonds": ["H–F 0.93 Å, order 0.97"], "dipole_D": 1.9, "symmetry_number": 1}, "Si(OH)(OSiH3)3": {"spin": "singlet", "reacting_bonds": ["Si–O 1.63 Å, order 1.34"], "charges_e": ["Si +0.61"], "dipole_D": 0.85, "symmetry_number": 1}, "H2O": {"spin": "singlet", "reacting_bonds": ["H–O 0.96 Å, order 1.00"], "dipole_D": 2.05, "symmetry_number": 2}, "SiF(OSiH3)3": {"spin": "singlet", "reacting_bonds": ["Si–F 1.58 Å, order 1.22"], "charges_e": ["Si +0.63"], "dipole_D": 2.32, "symmetry_number": 3}}, "reaction_enthalpy_at_298_K_kJ_mol": {"ωB97M-V": -38.9, "PW6B95-D3(BJ)": -41.1, "PBE0-D3(BJ)": -38.1, "r²SCAN-D4": -40.6, "CCSD(T)": -38.6, "range": "3.0 kJ/mol, 8% of their mean size", "signs": "agree"}, "of_which_zero_point_kJ_mol": 2.5, "reaction_entropy_at_298_K_J_mol_K": -8.9, "ωB97M-V_reaction_free_energy_at_1_bar_kJ_mol": {"100 °C": -35.7, "200 °C": -35.0, "300 °C": -34.2, "400 °C": -33.3}, "paths": [{"whole_spin": "singlet", "tries": 224, "path": "The lowest found. A lower one may exist.", "stages": [{"saddle_between": "the reactants' complex and the products' complex, by descents on the potential, whose saddle is like this one", "imaginary_mode_cm-1": "480i", "enthalpy_over_the_free_reactants_at_298_K_kJ_mol": {"ωB97M-V": 58.8, "PW6B95-D3(BJ)": 59.8, "PBE0-D3(BJ)": 61.4, "r²SCAN-D4": 51.7, "CCSD(T)": 73.7, "range": "22.0 kJ/mol, 36% of their mean size", "signs": "agree"}, "of_which_zero_point_kJ_mol": 8.7, "entropy_at_298_K_J_mol_K": -180.6, "parting": ["H–F 1.34 Å, order 0.27", "Si–O 1.80 Å, order 0.83"], "forming": ["H–O 1.07 Å, order 0.66", "Si–F 2.04 Å, order 0.48"], "charge_on_the_first_reactants_atoms_e": -0.04, "structure_Å": "F 0.00 0.00 0.00; H -0.94 0.64 0.72; O -1.13 1.69 0.80; H -2.02 2.04 0.72; Si 0.01 1.96 -0.57; O -0.43 3.54 -0.69; Si -0.38 4.58 -1.97; H 0.85 4.35 -2.78; H -0.37 5.96 -1.43; H -1.57 4.40 -2.83; O -0.40 1.42 -2.04; Si -0.39 -0.07 -2.76; H -0.61 0.18 -4.21; H 0.91 -0.76 -2.58; H -1.50 -0.91 -2.25; O 1.55 2.02 -0.11; Si 2.66 0.90 0.41; H 2.82 -0.19 -0.57; H 3.95 1.64 0.53; H 2.28 0.37 1.74"}], "lowest_complexes_found": [{"what": "the reactants' complex", "enthalpy_over_the_free_reactants_at_298_K_kJ_mol": {"ωB97M-V": -31.7, "PW6B95-D3(BJ)": -32.1, "PBE0-D3(BJ)": -31.4, "r²SCAN-D4": -34.0, "range": "2.6 kJ/mol, 8% of their mean size", "signs": "agree"}, "entropy_at_298_K_J_mol_K": -141.6, "parting": ["H–F 0.95 Å, order 0.89", "Si–O 1.66 Å, order 1.18"], "forming": ["H–O 1.68 Å, order 0.09", "Si–F 3.20 Å, order 0.07"], "charge_on_the_first_reactants_atoms_e": -0.04}]}], "rates": {"°C": [100, 200, 300, 400], "log10_rate_constant_cm3_per_molecule_and_s": {"ωB97M-V": [-23.9, -21.9, -20.6, -19.6], "PW6B95-D3(BJ)": [-24.0, -22.0, -20.7, -19.7], "PBE0-D3(BJ)": [-24.3, -22.2, -20.8, -19.8], "r²SCAN-D4": [-22.9, -21.1, -19.9, -19.0], "CCSD(T)": [-26.0, -23.6, -21.9, -20.7], "range": [3.1, 2.5, 2.0, 1.7]}, "ωB97M-V_log10_chance_per_collision": [-14.6, -12.7, -11.4, -10.4], "ωB97M-V_limited_at_300_°C_by": "a saddle", "ωB97M-V_tunnelling_factor_at_the_highest_saddle": [1.2, 1.1, 1.1, 1.0]}, "run_times": ["search over shapes, conformers and spins, with the learned potential OrbMol-v2, 4 runs (2 to 18 atoms): 12 to 70 s each on 4 vCPUs (AMD EPYC, Intel Xeon).", "ωB97X-D3(BJ) relaxations and vibrations, and single points in four functionals, in PySCF, 2 runs (2 to 3 atoms): 10 to 18 s each on 4 vCPUs (AMD EPYC).", "ωB97X-D3(BJ) relaxations and vibrations, and single points in four functionals, in PySCF, 2 runs (17 to 18 atoms): 841 to 857 s each on 16 vCPUs (AMD EPYC).", "search for a reaction's path, with the learned potential OrbMol-v2, 2 runs (20 atoms): 580 to 908 s each on 16 vCPUs (AMD EPYC).", "ωB97X-D3(BJ) saddle search and vibrations, and single points in four functionals, in PySCF (20 atoms): 1,255 s on 16 vCPUs (AMD EPYC).", "ωB97X-D3(BJ) relaxation of a complex, its vibrations, and single points in four functionals, in PySCF (20 atoms): 1,442 s on 16 vCPUs (AMD EPYC).", "CCSD(T) in a triple-zeta basis, and MP2 in that and a quadruple-zeta one, in PySCF, 3 runs (17 to 20 atoms): 2,596 to 5,431 s each on 32 vCPUs (AMD EPYC, Intel Xeon).", "CCSD(T) in a triple-zeta basis, and MP2 in that and a quadruple-zeta one, in PySCF, 2 runs (2 to 3 atoms): 4 to 5 s each on 4 vCPUs (AMD EPYC)."]}